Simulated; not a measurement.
{"material": "Pmmn Cu₃Sn(100) on R-3m Sr₃P₂O₈(0001)", "family": "metals on semiconductors and insulators", "design": {"substrate": "Sr3P2O8", "film": "Cu3Sn", "fit": 1}, "method": "One abrupt interface between two stoichiometric slabs in vacuum, at 0 K, with the film strained to the substrate. Indices are on the axes of each space group's standard setting. Each crystal was relaxed beforehand in r²SCAN+rVV10 in VASP. The learned potential PET-MAD ranked its faces and endings, and with D3 chose the arrangement, and but for magnetic metals and some other magnets set the film's thinning and inner displacements and each slab's far face, which DFT holds as they are. r²SCAN+rVV10 in our DFT code (PAW, 480 eV, dipole correction) relaxed up to 6 Å on each side of the interface, and the same atoms of each slab alone, for up to three pairs of endings. The values are those of the pair with the highest work of separation less the cost of its two cuts, which is the potential's less what the bare slabs gain in DFT. Band edges are those of the unstrained bulk crystals in HSE06, plus any spin–orbit shift from r²SCAN in VASP, lined up by the atoms' potentials in each slab's middle, and followed to the interface along any field there.", "check_against_measurements": {"summary": "The barriers were compared with published measurements on 249 pairs, whatever face was measured and with a pair's two barriers related by its measured gap, and were 0.45 eV off for electrons and 0.53 for holes (root mean square), with the largest misses on wide gaps. Their differences between two substrates under one metal beat predicting none, though for electrons only narrowly without the gaps of over 5 eV, but those between two metals on one substrate didn't: they were 0.44 eV off against 0.38, though 70% of those measured at 0.2 eV or more had the right sign. The works were compared with those of 62 pairs, mostly from liquid drops on ceramics or glass and then raised by 28% (the median by which the solid metals' calculated surface energies exceed their liquids' measured surface tensions), and were 0.76 J/m² too high on average, most of all on nitrides, SiC and diamond, and their differences were worse than predicting none (1.04 against 0.54 J/m²). The dipole is unchecked. Where two metals' barriers were calculated to differ by 0.65 eV or more, the measured difference was typically a third of that, so a ranking of metals is the calculation's, and may not hold in real contacts. The 25 electron barriers that were calculated at 0.6 eV or less, with 1.5 eV or more for holes, were 0.5 eV too low on average. About a fifth of the library was added after this comparison: most of its magnets, ordered alloys and semimetals, every crystal of over 24 atoms, and those with Pr, Nd or a noble gas. Eleven electron barriers with those metals, seven of them Cr's, were then 0.77 eV off, or 0.43 without Cr on BN, which was 2.2 eV too low. Three more were stopped unfinished.", "properties": {"electron barrier": {"bar": "missed, with an error in a change of substrate of 0.63 eV, against a bar of 0.40 and 1.31 for predicting no change", "least_change_taken_as_resolved": "0.65 eV"}, "hole barrier": {"bar": "missed, with an error in a change of substrate of 0.80 eV, against a bar of 0.40 and 1.71 for predicting no change", "least_change_taken_as_resolved": "0.8 eV"}}, "failed": {"a barrier's change between two metals on one substrate": "an error of 0.44 eV, against a bar of 0.40 and 0.38 for predicting no change", "work of separation": "an error in a change of 1.04 J/m², against a bar of 0.45 and 0.54 for predicting no change"}}, "known_limit": "Against measurements of liquid metals on crystals with a gap, this method's works of separation did worse than predicting no change. They are those of ideal, clean faces, and can be many times the measured ones, above all on diamond, SiC and nitrides. Our DFT code often warns that a k-mesh, which is shifted off Γ, lacks the crystal's symmetry. For 107 bulk crystals with that warning, the HSE06 gaps were within 0.1 eV of VASP's. Its effect on the slabs is untested.", "warnings": ["Nothing tests how far the two crystals would react in time, or whether this interface could be grown. Other faces, endings or oxygen contents can give very different values."], "substrate": {"formula": "Sr3P2O8", "space_group": "R-3m", "lattice_lengths_A": [5.363, 5.363, 19.742], "face": "(0001)", "cells_in_the_ending": 1, "outer_planes_before_relaxing": "Sr, O₃ at 0.5 Å, P at 1.1 Å, SrO₂ at 2.5 Å", "on_the_relaxed_bare_face": "each element's outermost atom lies at a depth of 0.0 Å for Sr, 0.4 Å for O and 0.9 Å for P", "hse06_gap_eV": 7.53, "r2scan_rvv10_gap_without_spin_orbit_coupling_eV": 6.48, "spin_orbit_coupling_included": true, "bare_ionisation_energy_eV": 5.42, "bare_electron_affinity_eV": -2.11}, "film": {"formula": "Cu3Sn", "space_group": "Pmmn", "lattice_lengths_A": [4.282, 5.459, 4.757], "face": "(100)", "cells_in_the_ending": 1, "outer_planes_before_relaxing": "Cu₃Sn, Cu₃Sn at 2.1 Å", "on_the_relaxed_bare_face": "each element's outermost atom lies at a depth of 0.0 Å for Sn and 0.3 Å for Cu", "note": "The lattice lengths are the unstrained crystal's, and the bare levels the strained film's.", "bare_work_function_eV": 4.72}, "fit": "2 cells of Cu₃Sn(100) on 2 of Sr₃P₂O₈(0001), with [010] along [1-210], in 49.8 Å² and 126 atoms; the film is strained by −1.8% and −2.4% in the plane and +2.4% along its normal", "values": {"electron_barrier_eV": 4.94, "hole_barrier_eV": 2.59, "work_of_separation_J_per_m2": 0.54, "shortest_distance_across_A": 2.57, "interface_dipole_eV": 1.89}, "standard_errors": {}, "definitions": {"electron_barrier_eV": "The substrate's conduction edge less the Fermi level.", "hole_barrier_eV": "The Fermi level less the substrate's valence edge.", "work_of_separation_J_per_m2": "The energy to part the interface into two relaxed slabs, with the film still strained.", "shortest_distance_across_A": "The shortest distance between an atom of the substrate and one of the film.", "interface_dipole_eV": "How far joining raises the film's levels against the substrate's, from where a common vacuum level puts them."}, "search": ["the learned potential PET-MAD, with D3's dispersion, relaxed 32 placings, and has a work of separation of 0.65 J/m² for this one", "Sr₃P₂O₈ ends, before relaxing and in one cell of its face, in Sr, O₃ at 0.5 Å, P at 1.1 Å, SrO₂ at 2.5 Å", "Cu₃Sn ends, before relaxing and in one cell of its face, in Cu₃Sn, Cu₃Sn at 2.1 Å"], "other_endings": [], "bonding": "shortest distance across 2.57 Å (Sn–O, the film's atom first); contacts within 1.17 times their covalent radii and 0.7 Å of both atoms' shortest: Cu–Sr 4.0 per nm² at 3.06 Å", "structure": {"cell_A": [[5.363, 0.0, 0.0], [0.0, 9.289, 0.0], [0.0, 0.0, 46.08]], "symbols": "Sr O O O P O Sr O P O O O Sr Sr O O O P O Sr O P O O O Sr Sr O O O P O Sr O P O O O Sr Sr O O O P O Sr O P O O O Sr Sr O O O P O Sr O P O O O Sr Sr O O O P O Sr O P O O O Sr Cu Cu Cu Sn Cu Cu Cu Sn Cu Cu Cu Sn Cu Cu Cu Sn Cu Cu Cu Sn Cu Cu Cu Sn Cu Cu Cu Sn Cu Cu Cu Sn Cu Cu Cu Sn Cu Cu Cu Sn Cu Cu Cu Sn Cu Cu Cu Sn", "substrate_atoms": 78, "positions_from_the_learned_potential_A": [[0.0, 9.29, 7.07], [3.94, 2.27, 7.44], [1.43, 2.28, 7.44], [2.67, 0.1, 7.43], [2.68, 1.55, 7.98], [5.36, 9.28, 9.38], [0.0, 3.1, 9.38], [2.68, 1.54, 9.52], [5.36, 9.29, 10.91], [1.42, 3.92, 11.42], [3.94, 3.91, 11.42], [0.0, 1.46, 11.42], [2.68, 1.55, 11.94], [-0.0, 3.1, 13.5], [1.26, 0.73, 14.04], [4.11, 0.73, 14.04], [2.68, 3.19, 14.04], [2.68, 4.64, 14.56], [0.0, 3.1, 15.93], [2.68, 1.55, 16.01], [2.68, 4.64, 16.09], [0.0, 3.1, 17.46], [4.11, 2.37, 17.99], [1.26, 2.37, 17.99], [-0.0, 4.55, 17.99], [2.68, 4.64, 18.52], [2.68, 1.55, 20.08], [1.29, 3.82, 20.62], [4.13, 3.82, 20.62], [0.03, 1.64, 20.56], [0.03, 3.08, 21.12], [2.91, 1.4, 22.55], [5.28, 0.09, 22.63], [0.05, 3.02, 22.65], [2.73, 1.56, 24.06], [1.44, 0.87, 24.53], [3.93, 0.87, 24.79], [2.71, 3.03, 24.48], [0.17, 3.16, 24.99], [2.68, 4.64, 7.07], [1.26, 6.91, 7.44], [4.12, 6.93, 7.44], [5.35, 4.75, 7.43], [5.36, 6.19, 7.98], [2.68, 4.64, 9.38], [2.68, 7.75, 9.38], [5.36, 6.18, 9.52], [2.68, 4.64, 10.91], [4.1, 8.56, 11.42], [1.26, 8.56, 11.42], [2.68, 6.1, 11.42], [5.36, 6.19, 11.94], [2.68, 7.74, 13.5], [3.94, 5.37, 14.04], [1.42, 5.37, 14.04], [-0.0, 7.84, 14.04], [5.36, 9.29, 14.56], [2.68, 7.74, 15.93], [5.36, 6.19, 16.01], [5.36, 9.29, 16.09], [2.68, 7.74, 17.46], [1.42, 7.02, 17.99], [3.94, 7.02, 17.99], [2.68, 9.19, 17.99], [-0.0, 9.29, 18.52], [5.36, 6.19, 20.08], [3.91, 8.47, 20.62], [1.39, 8.48, 20.63], [2.64, 6.29, 20.56], [2.65, 7.73, 21.11], [5.16, 6.07, 22.51], [2.76, 4.74, 22.62], [2.63, 7.66, 22.64], [5.3, 6.21, 24.04], [4.09, 5.51, 24.73], [1.23, 5.51, 24.51], [5.32, 7.68, 24.47], [2.5, 7.75, 24.99], [4.01, 3.85, 38.67], [5.36, 1.63, 38.67], [2.65, 1.64, 38.67], [1.32, 3.95, 39.01], [1.32, 0.89, 36.56], [0.04, 3.15, 36.57], [2.61, 3.16, 36.57], [4.01, 0.84, 36.55], [4.01, 3.82, 34.4], [5.35, 1.65, 34.38], [2.66, 1.65, 34.38], [1.33, 3.96, 34.36], [1.33, 0.96, 32.2], [5.35, 3.13, 32.21], [2.66, 3.13, 32.2], [4.0, 0.82, 32.22], [4.0, 3.86, 30.07], [5.32, 1.61, 30.04], [2.73, 1.62, 29.97], [1.33, 3.95, 30.02], [1.31, 0.91, 27.84], [5.27, 3.1, 28.01], [2.66, 3.12, 27.87], [4.01, 0.81, 27.36], [4.01, 8.49, 38.67], [5.36, 6.28, 38.67], [2.65, 6.28, 38.67], [1.32, 8.59, 39.01], [1.32, 5.54, 36.56], [0.04, 7.8, 36.57], [2.61, 7.8, 36.57], [4.01, 5.49, 36.55], [4.01, 8.46, 34.4], [5.35, 6.3, 34.38], [2.66, 6.3, 34.38], [1.33, 8.61, 34.36], [1.32, 5.6, 32.19], [5.35, 7.77, 32.2], [2.66, 7.77, 32.21], [4.01, 5.47, 32.21], [4.02, 8.5, 30.07], [5.29, 6.27, 29.98], [2.7, 6.26, 30.03], [1.32, 8.6, 30.02], [1.34, 5.57, 27.86], [5.36, 7.79, 27.86], [2.74, 7.78, 28.0], [4.0, 5.45, 27.47]], "relaxed_positions_A": [[0.0, 9.29, 7.07], [3.94, 2.27, 7.44], [1.43, 2.28, 7.44], [2.67, 0.1, 7.43], [2.68, 1.55, 7.98], [5.36, 9.28, 9.38], [0.0, 3.1, 9.38], [2.68, 1.54, 9.52], [5.36, 9.29, 10.91], [1.42, 3.92, 11.42], [3.94, 3.91, 11.42], [0.0, 1.46, 11.42], [2.68, 1.55, 11.94], [0.0, 3.1, 13.5], [1.26, 0.73, 14.04], [4.11, 0.73, 14.04], [2.68, 3.19, 14.04], [2.68, 4.64, 14.56], [0.0, 3.1, 15.93], [2.68, 1.55, 16.01], [2.68, 4.64, 16.09], [0.0, 3.1, 17.46], [4.11, 2.37, 17.99], [1.26, 2.37, 17.99], [0.0, 4.55, 17.99], [2.68, 4.64, 18.52], [2.68, 1.55, 20.08], [1.29, 3.82, 20.61], [4.12, 3.82, 20.62], [0.03, 1.64, 20.57], [0.03, 3.09, 21.11], [2.91, 1.42, 22.55], [5.27, 0.08, 22.63], [0.05, 3.03, 22.64], [2.72, 1.56, 24.07], [1.42, 0.87, 24.52], [3.92, 0.85, 24.79], [2.7, 3.03, 24.5], [0.13, 3.17, 24.97], [2.68, 4.64, 7.07], [1.26, 6.91, 7.44], [4.12, 6.93, 7.44], [5.35, 4.75, 7.43], [5.36, 6.19, 7.98], [2.68, 4.64, 9.38], [2.68, 7.75, 9.38], [5.36, 6.18, 9.52], [2.68, 4.64, 10.91], [4.1, 8.56, 11.42], [1.26, 8.56, 11.42], [2.68, 6.1, 11.42], [5.36, 6.19, 11.94], [2.68, 7.74, 13.5], [3.94, 5.37, 14.04], [1.42, 5.37, 14.04], [0.0, 7.84, 14.04], [5.36, 9.29, 14.56], [2.68, 7.74, 15.93], [5.36, 6.19, 16.01], [5.36, 9.29, 16.09], [2.68, 7.74, 17.46], [1.42, 7.02, 17.99], [3.94, 7.02, 17.99], [2.68, 9.19, 17.99], [0.0, 9.29, 18.52], [5.36, 6.19, 20.08], [3.92, 8.47, 20.61], [1.39, 8.48, 20.63], [2.65, 6.29, 20.56], [2.66, 7.73, 21.11], [5.2, 6.1, 22.5], [2.75, 4.73, 22.62], [2.65, 7.67, 22.64], [5.31, 6.21, 24.03], [4.09, 5.5, 24.68], [1.23, 5.51, 24.52], [5.32, 7.67, 24.49], [2.53, 7.74, 24.97], [4.01, 3.85, 38.77], [5.36, 1.63, 38.77], [2.65, 1.64, 38.77], [1.32, 3.95, 39.11], [1.33, 0.89, 36.65], [0.04, 3.15, 36.67], [2.61, 3.16, 36.67], [4.01, 0.84, 36.64], [4.01, 3.82, 34.5], [5.35, 1.65, 34.48], [2.66, 1.65, 34.48], [1.33, 3.96, 34.45], [1.32, 0.95, 32.27], [5.35, 3.13, 32.27], [2.65, 3.13, 32.25], [4.0, 0.81, 32.28], [3.99, 3.87, 30.08], [5.31, 1.61, 30.09], [2.75, 1.62, 30.0], [1.33, 3.94, 30.04], [1.31, 0.91, 27.87], [5.27, 3.07, 28.03], [2.64, 3.12, 27.87], [4.0, 0.81, 27.36], [4.01, 8.49, 38.77], [5.36, 6.28, 38.77], [2.65, 6.28, 38.77], [1.32, 8.59, 39.11], [1.33, 5.54, 36.65], [0.04, 7.8, 36.67], [2.61, 7.8, 36.67], [4.01, 5.49, 36.64], [4.01, 8.46, 34.5], [5.35, 6.3, 34.48], [2.66, 6.3, 34.48], [1.33, 8.61, 34.45], [1.33, 5.6, 32.25], [5.36, 7.77, 32.25], [2.66, 7.77, 32.27], [4.01, 5.46, 32.28], [4.02, 8.51, 30.08], [5.28, 6.27, 30.02], [2.71, 6.26, 30.08], [1.32, 8.6, 30.05], [1.34, 5.59, 27.89], [5.37, 7.8, 27.87], [2.73, 7.78, 28.02], [4.01, 5.46, 27.55]], "largest_force_eV_per_A": 0.042}, "run_times": ["structure search with the learned potential PET-MAD and D3 (126 atoms): 314 s on 16 vCPUs (Intel Xeon).", "r²SCAN+rVV10 potentials and edges of a bulk crystal in our DFT code (13 atoms): 6 s on 16 vCPUs (AMD EPYC).", "HSE06 band edges of a bulk crystal in our DFT code (13 atoms): 11 s on 16 vCPUs (AMD EPYC).", "r²SCAN+rVV10 relaxation of a slab in our DFT code, 3 runs (48 to 126 atoms): 111 to 754 s each on 16 vCPUs (Intel Xeon).", "r²SCAN+rVV10 single point of a slab in our DFT code, 3 runs (48 to 126 atoms): 93 to 502 s each on 16 vCPUs (Intel Xeon)."]}